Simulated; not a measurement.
{"title": "Sb (adatom) + Ge (top layer) → Sb (top layer) + Ge (adatom), on Ge(001)-2×1", "sort": "incorporation of an adatom", "process": "epitaxy on Ge from the vapour, or its doping, pretreatment or contamination", "equation": "Sb (adatom) + Ge (top layer) → Sb (top layer) + Ge (adatom)", "surface": "Ge(001)-2×1: rows of dimers, eight to a cell. It is clean.", "series": [{"series": "incorporation of an adatom, as the dopant changes (crystal: Ge; face: (001)-2×1; cover: none)", "what_changes": "the dopant", "here": "Sb"}, {"series": "incorporation of an adatom, as the crystal changes (dopant: Sb; face: (001)-2×1; cover: none)", "what_changes": "the crystal", "here": "Ge"}], "method": {"slab": "The slab has 7 atomic layers, and was built at the bulk's r²SCAN+rVV10 lattice constants. Its lowest two layers are held, as is the underside's ending of H. The top's reconstruction and cover were chosen, and weren't tested against others. For this record DFT relaxed all but the 64 held atoms of the slab's 145 (Ge₁₁₂SbH₃₂), in a periodic cell of 16.00 by 16.00 Å at 90° (2.56 nm²) that is 25 Å high.", "dft": "Plane-wave PAW DFT in our DFT code, with a cutoff of 510 eV (around which the plane waves fade out), the single k-point (0.25, 0.25), Gaussian smearing of 0.02 eV and a dipole correction. Structures were converged on r²SCAN+rVV10's own forces, to 0.03 eV/Å unless a doubt says otherwise, by our optimiser, in which a learned potential only chooses the next point. Each energy is then a single point with a search for lower electronic states, magnetic ones included. The values in HSE06-D3(BJ), rev-vdW-DF2 and RPBE are such single points on r²SCAN+rVV10's structures, and not those methods' own minima or saddles. RPBE has no dispersion term, so can put a state that dispersion binds, as it does a large adsorbed molecule, far too high.", "search": "Where a state's sites or forms were searched, that was done with the potential PET-MAD (PET-MAD-S 1.6, learned from r²SCAN without spin), with D3(BJ) added. DFT relaxed the lowest few, and its lowest is given, passing over any that were seen to have split or swapped atoms. A lower form may exist.", "warnings": "The optimiser's points go through the program's interface for dynamics, which can warn of a trajectory's energy whenever the search jumps to an unrelated structure. A real change of electronic state at a given structure shows against its single point, and is then listed as a doubt."}, "known_errors": ["This sort of energy hasn't been checked against measurements.", "On our structures, mostly of non-metals, VASP's single points repeated 133 of r²SCAN+rVV10's barriers to 0.008 eV on average (1% of their mean size), and 159 reaction energies to 0.012 eV (1%). A finer k-mesh moved such values by under 0.01 eV on average (under 1%), and by 0.17 eV at most.", "Energies are electronic ones, extrapolated to no smearing, with no zero-point, thermal or entropy terms and no spin–orbit coupling. They hold for this slab and coverage, and the slab's size wasn't varied for this case."], "values": [{"quantity": "incorporation energy", "definition": "The change in energy as an adatom of Sb and one Ge atom of the top layer swap roles, which is negative where that is favoured. Each adatom is in the lowest place that was found near the site, other than those in which it enters the lattice, which can be lower. No path between the two was calculated.", "eV": {"r²SCAN+rVV10": -0.26, "HSE06-D3(BJ)": -0.27, "rev-vdW-DF2": -0.3, "RPBE": -0.31}, "agreement": "The slab's 3 methods with dispersion agree on the sign, and span 0.04 eV, or 15% of r²SCAN+rVV10's value. RPBE, without dispersion, has the same sign as r²SCAN+rVV10."}], "states": {"about": "All of these are r²SCAN+rVV10's, unless a key names another method. An atom's number is its place in the cell, and a bonded neighbour is any atom within about 1.3 times the sum of the covalent radii, which at a saddle can be a mere contact. Bader's charges are left out where their basins were doubtful, and on a slab with covalent bonds between like atoms, where their signs can mislead. Löwdin's are on another scale, and are too positive by the electrons that their orbitals miss, as their mean shows. Atoms' moments are Hirshfeld's. A slab's gap and edges are those of the whole thin slab at its k-points, surface states and underside included, so they aren't the material's own. Those points omit Γ, so they can overstate even the slab's gap, and serve only to compare states. The dipole is the whole cell's, and is positive where its positive end is on top.", "each": [{"state": "Sb as an adatom", "formula": "Ge₁₁₂SbH₃₂", "forms_relaxed_by_dft": 5, "bonded_neighbours_Å": {"Sb145": "Ge11 2.65, Ge7 2.68, Ge23 2.70", "Ge11": "Ge12 2.49, Ge27 2.49, Ge23 2.57, Sb145 2.65"}, "loewdin_charges_e": {"Sb145": 0.2, "Ge11": 0.03, "mean of all atoms": 0.03}, "moments_muB": {"cell": 1.0, "Ge12": 0.51}, "gap_eV": {"r²SCAN+rVV10": 0.57, "HSE06-D3(BJ)": 0.89}, "band_edges_from_the_vacuum_eV": {"r²SCAN+rVV10": {"highest_filled": -4.94, "lowest_empty": -4.37}, "HSE06-D3(BJ)": {"highest_filled": -5.02, "lowest_empty": -4.13}}, "dipole_e_Å": -0.08, "positions_Å": "Ge7 8.99 4.08 15.25; Ge11 8.94 7.88 15.26; Ge12 11.43 7.98 15.28; Ge23 8.06 5.97 13.80; Ge27 8.06 9.95 14.17; Sb145 7.53 5.98 16.45"}, {"state": "Sb in the top layer, and the Ge atom that it displaced as an adatom nearby", "formula": "Ge₁₁₂SbH₃₂", "forms_relaxed_by_dft": 8, "bonded_neighbours_Å": {"Ge145": "Ge12 2.51, Ge16 2.53, Ge28 2.65", "Sb11": "Ge27 2.66, Ge23 2.67, Ge12 2.72"}, "loewdin_charges_e": {"Ge145": 0.1, "Sb11": 0.15, "mean of all atoms": 0.03}, "moments_muB": {"cell": 1.0, "Ge145": 0.44, "Ge16": 0.11}, "gap_eV": {"r²SCAN+rVV10": 0.57, "HSE06-D3(BJ)": 0.84}, "band_edges_from_the_vacuum_eV": {"r²SCAN+rVV10": {"highest_filled": -5.1, "lowest_empty": -4.53}, "HSE06-D3(BJ)": {"highest_filled": -5.18, "lowest_empty": -4.35}}, "dipole_e_Å": -0.12, "positions_Å": "Sb11 8.49 8.02 15.71; Ge12 11.17 8.11 15.30; Ge16 11.06 11.92 15.21; Ge23 8.12 5.91 14.12; Ge27 8.05 10.13 14.14; Ge28 11.89 9.99 13.79; Ge145 12.29 10.06 16.41"}]}, "run_times": ["relaxations with the learned potential PET-MAD and D3(BJ), 2 runs (145 atoms): 248 to 473 s each on 8 vCPUs (AMD EPYC).", "a run of our DFT code that needed more memory, 13 runs (145 atoms): 282 to 1,470 s each on 16 vCPUs (AMD EPYC, Intel Xeon).", "r²SCAN+rVV10 relaxation in our DFT code, with the learned potential PET-MAD choosing the steps, 13 runs (145 atoms): 211 to 2,293 s each on 32 vCPUs (AMD EPYC, Intel Xeon).", "r²SCAN+rVV10 single point in our DFT code, with a search for lower electronic states, 13 runs (145 atoms): 270 to 891 s each on 16 vCPUs (AMD EPYC, Intel Xeon, Intel Xeon 6975P-C).", "rev-vdW-DF2 single point in our DFT code, with a search for lower electronic states, 2 runs (145 atoms): 239 to 381 s each on 16 vCPUs (AMD EPYC, Intel Xeon).", "RPBE single point in our DFT code, with a search for lower electronic states, 2 runs (145 atoms): 459 to 948 s each on 16 vCPUs (AMD EPYC, Intel Xeon).", "HSE06-D3(BJ) single point in our DFT code, with a search for lower electronic states (145 atoms): 1,540 s on 32 vCPUs (AMD EPYC 9755).", "HSE06-D3(BJ) single point in our DFT code, with a search for lower electronic states (145 atoms): 35 s on one H100."]}